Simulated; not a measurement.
{"formula": "MgMoRh6", "space_group": "P4/mmm", "property": "plasma frequency and Fermi velocity", "method": {"name": "r²SCAN", "program": "The DFT code and BoltzTraP2 26.3.1", "known_error": "In our tests on 28 metals, its plasma frequencies missed the measured ones by 13% in the median and were mostly too high, most of all in the magnets Fe and FeSn, at 1.7 and 2.6 times the measured."}, "notes": ["BoltzTraP2 interpolated the bands from 1125 irreducible k-points. The sums over the Fermi surface are at 300 K, without spin–orbit coupling. The plasma frequency is Drude's, unscreened. All electrons are taken to have one mean free path λ, which isn't calculated. Correlations that make electrons heavier are left out."], "values": {"plasma_frequency_eV": 5.01, "rms_fermi_velocity_1e5_m_per_s": 4.1, "resistivity_times_mean_free_path_1e-16_ohm_m2": 8.92, "lowest_plasma_frequency_eV": 4.77, "highest_plasma_frequency_eV": 5.13, "resistivity_times_mean_free_path_along_best_axis_1e-16_ohm_m2": 8.77, "resistivity_times_mean_free_path_along_worst_axis_1e-16_ohm_m2": 9.23}, "structure": {"cell": {"a": 5.435, "c": 3.813}, "sites": [["Mg", "1a", 0, 0, 0], ["Mo", "1c", 0.5, 0.5, 0], ["Rh", "2f", 0, 0.5, 0], ["Rh", "4k", 0.2555, 0.2555, 0.5]], "relaxed_in": "r²SCAN", "starting_structure": "a guess, made by putting other elements into another crystal's structure, and relaxing or resizing it with learned potentials"}, "ground_state": {"method": "r²SCAN", "program": "dft", "energy_above_hull_meV_per_atom": 0, "magnetic_order": "none"}, "notes_on_the_results": {"notes": ["The plasma frequency is 5.13 eV in the ab plane and 4.77 along c, with a root mean square of 5.01. On their own k-mesh, these sums have 0.81 states per eV and atom at the Fermi level.", "The resistivity times λ is 8.77 × 10⁻¹⁶ Ω m² in the ab plane and 9.23 along c, with a harmonic mean of 8.92."]}, "run_times": {"this_property": ["r²SCAN single point with band energies, 2 runs (8 atoms, 350 k-points): 14 s (bands at 80 k-points) and 17 s (bands at 180 k-points) on 4 vCPUs (AMD EPYC).", "r²SCAN single point with band energies, 5 runs (8 atoms, 350 k-points): from 8 s (bands at 320 k-points) to 13 s (bands at 1,125 k-points) on 16 vCPUs (AMD EPYC), summing to 55 s.", "BoltzTraP2, band interpolation and Boltzmann transport, 4 runs (8 atoms, 8 bands): from 5 s (80 irreducible k-points) to 13 s (1,125 irreducible k-points) on 4 vCPUs (Intel Xeon), summing to 30 s.", "Together these used 19 vCPU-minutes."]}}